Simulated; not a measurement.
{"series": "Reactions of Pt(CH3)2(CO)2 in the gas: abstraction at C–H", "what_changes": "the other molecule", "about": "These values are gathered from the members' own records, and the series may have further members that aren't given here. A pair of members is compared in the methods that have both. The methods disagree on it if two put it in opposite orders, each by more than any stated margin, and it's otherwise too close to tell if one is within that margin. Signs are counted likewise. A percentage is null where the mean size is within the margin. Agreement between methods doesn't show that they're right.", "quantities": [{"quantity": "the reaction's enthalpy at 298 K, in kJ/mol", "methods_and_checks": ["Single points in def2-TZVPD in PySCF, on ωB97X-D3(BJ) structures (or in a few cases ωB97X-V's) that the learned potential OrbMol-v2 proposed, with harmonic thermal terms. Each is one reaction of free molecules in the gas, which was listed by rule, and the pair may react faster in another way. Against measurements on small molecules, ωB97M-V missed three of our five marks. Its reaction enthalpies are off by 7 kJ/mol on average (8%) in 27 cases with no transition metal, which passed, and by 20 (24%) in 14 with one, which missed. Its 16 rates of abstraction are off threefold on average, which passed. Its 12 other rates are off twentyfold, and their changes between like cases by 106%, which missed. The worst are its only two of transition metals: Ti(NMe2)4 with NH3 is ten million times too slow, for no known reason, and Fe(CO)4 with H2, which changes spin, 20,000 times too fast. Its 20 activation energies are off by 7 kJ/mol (42%), which missed. In that order CCSD(T), which lacks that Ti case, is off by 6%, 16%, elevenfold, eightfold and 21%. Four more cases have no calculated rate. Nearly all the rates are of silanes and germanes, and none is of Mo, W, Ru, Rh or Ir, nor of an exchange between centres, a silylation, an addition to an oxo or a transfer of O."], "members": [{"member": "Pt(CH3)2(CO)2 + CH3 → Pt(CH2)(CH3)(CO)2 + CH4", "ωB97M-V": -30.0, "PW6B95-D3(BJ)": -34.7, "PBE0-D3(BJ)": -32.0, "r²SCAN-D4": -32.8}, {"member": "Pt(CH3)2(CO)2 + Cl → Pt(CH2)(CH3)(CO)2 + HCl", "note": "Its own record has doubts.", "ωB97M-V": -22.5, "PW6B95-D3(BJ)": -24.2, "PBE0-D3(BJ)": -28.5, "r²SCAN-D4": -40.9}, {"member": "Pt(CH3)2(CO)2 + H → Pt(CH2)(CH3)(CO)2 + H2", "ωB97M-V": -22.4, "PW6B95-D3(BJ)": -26.4, "PBE0-D3(BJ)": -20.8, "r²SCAN-D4": -41.6}, {"member": "Pt(CH3)2(CO)2 + NH2 → Pt(CH2)(CH3)(CO)2 + NH3", "ωB97M-V": -38.3, "PW6B95-D3(BJ)": -39.7, "PBE0-D3(BJ)": -40.5, "r²SCAN-D4": -43.0}, {"member": "Pt(CH3)2(CO)2 + O → Pt(CH2)(CH3)(CO)2 + OH (O as a triplet)", "ωB97M-V": -21.0, "PW6B95-D3(BJ)": -21.4, "PBE0-D3(BJ)": -28.4, "r²SCAN-D4": -47.7}, {"member": "Pt(CH3)2(CO)2 + OH → Pt(CH2)(CH3)(CO)2 + H2O", "note": "Its own record has doubts.", "ωB97M-V": -80.9, "PW6B95-D3(BJ)": -81.8, "PBE0-D3(BJ)": -83.7, "r²SCAN-D4": -91.2}], "agreement": {"margin": 4.0, "all methods": {"on_each_member's_sign": {"agree": 6, "disagree": 0}, "on_each_pair's_order": {"agree": 6, "disagree": 5, "too_close_to_tell": 4}}, "PW6B95-D3(BJ) against ωB97M-V": {"on_each_member's_sign": {"agree": 6, "disagree": 0}, "on_each_pair's_order": {"agree": 12, "disagree": 0, "too_close_to_tell": 3}, "mean_difference": -2.18, "mean_absolute_difference_as_percent_of_the_mean_size": 6.1, "mean_absolute_difference_in_changes_between_members_as_percent_of_their_mean_size": 8.8}, "PBE0-D3(BJ) against ωB97M-V": {"on_each_member's_sign": {"agree": 6, "disagree": 0}, "on_each_pair's_order": {"agree": 10, "disagree": 0, "too_close_to_tell": 5}, "mean_difference": -3.13, "mean_absolute_difference_as_percent_of_the_mean_size": 10.2, "mean_absolute_difference_in_changes_between_members_as_percent_of_their_mean_size": 16.2}, "r²SCAN-D4 against ωB97M-V": {"on_each_member's_sign": {"agree": 6, "disagree": 0}, "on_each_pair's_order": {"agree": 6, "disagree": 4, "too_close_to_tell": 5}, "mean_difference": -13.7, "mean_absolute_difference_as_percent_of_the_mean_size": 38.2, "mean_absolute_difference_in_changes_between_members_as_percent_of_their_mean_size": 48.2}}}, {"quantity": "the enthalpy of the fastest path's highest saddle over the free reactants at 298 K, in kJ/mol", "methods_and_checks": ["Single points in def2-TZVPD in PySCF, on ωB97X-D3(BJ) structures (or in a few cases ωB97X-V's) that the learned potential OrbMol-v2 proposed, with harmonic thermal terms. Each is one reaction of free molecules in the gas, which was listed by rule, and the pair may react faster in another way. Against measurements on small molecules, ωB97M-V missed three of our five marks. Its reaction enthalpies are off by 7 kJ/mol on average (8%) in 27 cases with no transition metal, which passed, and by 20 (24%) in 14 with one, which missed. Its 16 rates of abstraction are off threefold on average, which passed. Its 12 other rates are off twentyfold, and their changes between like cases by 106%, which missed. The worst are its only two of transition metals: Ti(NMe2)4 with NH3 is ten million times too slow, for no known reason, and Fe(CO)4 with H2, which changes spin, 20,000 times too fast. Its 20 activation energies are off by 7 kJ/mol (42%), which missed. In that order CCSD(T), which lacks that Ti case, is off by 6%, 16%, elevenfold, eightfold and 21%. Four more cases have no calculated rate. Nearly all the rates are of silanes and germanes, and none is of Mo, W, Ru, Rh or Ir, nor of an exchange between centres, a silylation, an addition to an oxo or a transfer of O."], "members": [{"member": "Pt(CH3)2(CO)2 + CH3 → Pt(CH2)(CH3)(CO)2 + CH4", "ωB97M-V": 46.7, "PW6B95-D3(BJ)": 35.1, "PBE0-D3(BJ)": 29.8, "r²SCAN-D4": 28.5}, {"member": "Pt(CH3)2(CO)2 + Cl → Pt(CH2)(CH3)(CO)2 + HCl", "note": "Its own record has doubts.", "ωB97M-V": -29.4, "PW6B95-D3(BJ)": -38.4, "PBE0-D3(BJ)": -47.9, "r²SCAN-D4": -59.1}, {"member": "Pt(CH3)2(CO)2 + H → Pt(CH2)(CH3)(CO)2 + H2", "ωB97M-V": 29.0, "PW6B95-D3(BJ)": 19.9, "PBE0-D3(BJ)": 15.8, "r²SCAN-D4": -0.9}, {"member": "Pt(CH3)2(CO)2 + NH2 → Pt(CH2)(CH3)(CO)2 + NH3", "ωB97M-V": 26.5, "PW6B95-D3(BJ)": 18.5, "PBE0-D3(BJ)": 11.8, "r²SCAN-D4": 6.4}, {"member": "Pt(CH3)2(CO)2 + O → Pt(CH2)(CH3)(CO)2 + OH (O as a triplet)", "ωB97M-V": 5.0, "PW6B95-D3(BJ)": -3.6, "PBE0-D3(BJ)": -11.0, "r²SCAN-D4": -31.3}, {"member": "Pt(CH3)2(CO)2 + OH → Pt(CH2)(CH3)(CO)2 + H2O", "note": "Its own record has doubts.", "ωB97M-V": -4.6, "PW6B95-D3(BJ)": -13.0, "PBE0-D3(BJ)": -15.5, "r²SCAN-D4": -25.3}], "agreement": {"margin": 4.0, "all methods": {"on_each_member's_sign": {"agree": 4, "disagree": 1, "too_close_to_tell": 1}, "on_each_pair's_order": {"agree": 13, "disagree": 1, "too_close_to_tell": 1}}, "PW6B95-D3(BJ) against ωB97M-V": {"on_each_member's_sign": {"agree": 5, "disagree": 0, "too_close_to_tell": 1}, "on_each_pair's_order": {"agree": 14, "disagree": 0, "too_close_to_tell": 1}, "mean_difference": -9.12, "mean_absolute_difference_as_percent_of_the_mean_size": 38.7, "mean_absolute_difference_in_changes_between_members_as_percent_of_their_mean_size": 4.1}, "PBE0-D3(BJ) against ωB97M-V": {"on_each_member's_sign": {"agree": 5, "disagree": 1}, "on_each_pair's_order": {"agree": 14, "disagree": 0, "too_close_to_tell": 1}, "mean_difference": -15.0, "mean_absolute_difference_as_percent_of_the_mean_size": 63.9, "mean_absolute_difference_in_changes_between_members_as_percent_of_their_mean_size": 10.0}, "r²SCAN-D4 against ωB97M-V": {"on_each_member's_sign": {"agree": 4, "disagree": 1, "too_close_to_tell": 1}, "on_each_pair's_order": {"agree": 13, "disagree": 1, "too_close_to_tell": 1}, "mean_difference": -25.8, "mean_absolute_difference_as_percent_of_the_mean_size": 109.7, "mean_absolute_difference_in_changes_between_members_as_percent_of_their_mean_size": 25.6}}}]}